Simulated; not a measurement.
{"reaction": "Ir(cod)Cp + H → Ir(cyclo[CH2CH2CHCHCH2CHCHCH])Cp + H2", "what": "Abstraction in the gas: H takes H from C.", "abbreviations": {"cod": "1,5-cyclooctadiene, C8H12", "Cp": "cyclopentadienyl, C5H5"}, "about": "One reaction of two uncharged molecules in the gas. The first is a precursor for atomic layer or chemical vapour deposition, a fragment of one or the product of its earlier exchanges, and the other a co-reactant, etchant, by-product or radical that it may meet. Such reactions run where doses overlap, and are only analogues of those on a surface. The reaction was listed by rule, so the same pair may react faster in another way, and its molecules may never have been made. Each is taken as a monomer, though some, such as BH3 and many of Al's, dimerise. Formulas show which atoms are joined, and no multiple bonds.", "method": {"program": "PySCF 2.15.1, in Gaussian basis sets with density fitting. Elements beyond Kr have scalar-relativistic core potentials, and lighter ones no relativity.", "search": "The learned potential OrbMol-v2 searched each molecule's shapes, conformers and spins. It sought the path from random guesses with the bonds half made, and by drawing the free molecules together, and followed each saddle down on both sides. Isomers of one complex are taken to interconvert freely.", "structures": "The lowest few forms of each molecule and the lowest path's saddles were relaxed in ωB97X-D3(BJ), in def2-TZVP with def2-SVP on C and H. So were that path's intermediates, and the reactants' complex and the deepest one where the potential binds them by over 34 kJ/mol, in one whole spin. That functional also gave the harmonic vibrations (by finite differences), the dipoles, the Mayer bond orders and the Hirshfeld charges, whose free atoms are spherical, spin-restricted Hartree–Fock ones.", "energies": "Single points on those structures in def2-TZVPD, with no counterpoise correction. ωB97M-V is the main method, and each molecule has the spin that is lowest in it. Open shells are unrestricted, and so is a singlet saddle, pair's complex or molecule with a partly filled d shell, where ωB97X-D3(BJ) finds that lower. Those states were tested for stability only in that functional, from which the others start. The d⁰ molecules of Cr, Ru and Os were tested too, unless a doubt says otherwise, but are taken as open shells only where all four functionals prefer that by 8 kJ/mol or more, since exact exchange favours it. Other singlet molecules are restricted and untested. r²SCAN has no exact exchange, and usually puts barriers too low. Spin–orbit coupling is left out, but for the levels of free O, OH and halogen atoms, which are from separate first-order PBE0 runs in our DFT code.", "thermal_terms": "Ideal gases at 1 bar, of rigid rotors with unscaled harmonic vibrations, each in one conformer. The entropy of modes under about 100 cm⁻¹ is damped by Grimme's formula. All the methods share these terms.", "rates": "Transition-state theory from the free reactants over each saddle, with Eckart's tunnelling. That is in series with their meeting, as hard spheres 5 Å across, and with the products' parting, by detailed balance with such a meeting (or for a single product, with its falling apart at kT/h). They're forward rates, in the limit of high pressure, with any complex in a steady state. An error of 10 kJ/mol changes one eightfold at 300 °C. The shared entropies' error can be tenfold too, and isn't in the spread."}, "known_errors": ["Against measurements on small molecules, ωB97M-V missed three of our five marks. Its reaction enthalpies are off by 7 kJ/mol on average (8%) in 27 cases with no transition metal, which passed, and by 20 (24%) in 14 with one, which missed. Its 16 rates of abstraction are off threefold on average, which passed. Its 12 other rates are off twentyfold, and their changes between like cases by 106%, which missed. The worst are its only two of transition metals: Ti(NMe2)4 with NH3 is ten million times too slow, for no known reason, and Fe(CO)4 with H2, which changes spin, 20,000 times too fast. Its 20 activation energies are off by 7 kJ/mol (42%), which missed. In that order CCSD(T), which lacks that Ti case, is off by 6%, 16%, elevenfold, eightfold and 21%. Four more cases have no calculated rate. Nearly all the rates are of silanes and germanes, and none is of Mo, W, Ru, Rh or Ir, nor of an exchange between centres, a silylation, an addition to an oxo or a transfer of O.", "In 47 random cases with a rate, most of them small, a separate search from other random starts gave one over ten times higher in 1 (2%), by 300,000 times, and over ten times lower in 2.", "DFT refines only the potential's lowest saddle for a stage, unless that fails. "], "molecules": {"Ir(cod)Cp": {"spin": "singlet", "reacting_bonds": ["C–H 1.10 Å, order 0.93"], "charges_e": ["Ir +0.19", "C -0.08"], "dipole_D": 0.89, "symmetry_number": 1}, "H": {"spin": "doublet", "dipole_D": 0.0, "symmetry_number": 1}, "Ir(cyclo[CH2CH2CHCHCH2CHCHCH])Cp": {"spin": "doublet", "charges_e": ["Ir +0.19"], "dipole_D": 1.19, "symmetry_number": 1}, "H2": {"spin": "singlet", "reacting_bonds": ["H–H 0.76 Å, order 1.00"], "dipole_D": 0.0, "symmetry_number": 2}}, "reaction_enthalpy_at_298_K_kJ_mol": {"ωB97M-V": -46.7, "PW6B95-D3(BJ)": -55.8, "PBE0-D3(BJ)": -47.0, "r²SCAN-D4": -68.3, "range": "21.6 kJ/mol, 40% of their mean size", "signs": "agree"}, "of_which_zero_point_kJ_mol": -11.7, "reaction_entropy_at_298_K_J_mol_K": 28.2, "ωB97M-V_reaction_free_energy_at_1_bar_kJ_mol": {"100 °C": -57.3, "200 °C": -60.5, "300 °C": -63.8, "400 °C": -67.1}, "paths": [{"whole_spin": "doublet", "tries": 208, "path": "The lowest found. A lower one may exist.", "stages": [{"saddle_between": "the reactants' complex and the products' complex, by descents on the potential, whose saddle is like this one", "imaginary_mode_cm-1": "1325i", "enthalpy_over_the_free_reactants_at_298_K_kJ_mol": {"ωB97M-V": 15.9, "PW6B95-D3(BJ)": 4.6, "PBE0-D3(BJ)": 0.9, "r²SCAN-D4": -16.8, "range": "32.7 kJ/mol, 342% of their mean size", "signs": "differ"}, "of_which_zero_point_kJ_mol": -6.5, "entropy_at_298_K_J_mol_K": -95.0, "parting": ["C–H 1.30 Å, order 0.53"], "forming": ["H–H 1.00 Å, order 0.44"], "charge_on_the_first_reactants_atoms_e": 0.06, "spin_on_them": 0.54, "structure_Å": "Ir 0.00 0.00 0.00; C -0.19 -0.90 -1.90; H 0.70 -1.49 -2.17; C -0.08 0.53 -2.03; H 0.89 0.90 -2.39; C -1.27 1.40 -2.44; H -1.97 0.81 -3.05; H -0.93 2.21 -3.09; C -1.97 1.98 -1.20; H -3.05 2.17 -1.39; H -1.52 2.95 -0.95; C -1.79 1.08 0.01; H -1.94 1.60 0.97; C -2.08 -0.33 0.02; H -2.40 -0.75 0.98; C -2.62 -1.07 -1.21; H -3.25 -0.40 -1.81; H -3.29 -1.89 -0.88; C -1.48 -1.65 -2.03; H -1.84 -1.60 -3.28; H -1.34 -2.73 -1.88; C 0.88 -1.14 1.76; H 0.44 -2.05 2.17; C 1.87 -1.07 0.74; H 2.32 -1.92 0.23; C 2.18 0.31 0.50; H 2.91 0.68 -0.22; C 1.38 1.11 1.37; H 1.41 2.19 1.46; C 0.54 0.21 2.12; H -0.18 0.50 2.89; H -2.18 -1.52 -4.22"}], "lowest_complexes_found": [{"what": "the reactants' complex", "enthalpy_over_the_free_reactants_at_298_K_kJ_mol": {"ωB97M-V": -62.4, "PW6B95-D3(BJ)": -55.6, "PBE0-D3(BJ)": -50.4, "r²SCAN-D4": -63.9, "range": "13.5 kJ/mol, 23% of their mean size", "signs": "agree"}, "entropy_at_298_K_J_mol_K": -76.0, "parting": ["C–H 1.10 Å, order 0.94"], "forming": ["H–H 2.13 Å, order 0.00"], "other_bonds_between_the_two": ["Ir–H 1.59 Å, order 0.91"], "charge_on_the_first_reactants_atoms_e": 0.06, "spin_on_them": 0.98}]}], "rates": {"°C": [100, 200, 300, 400], "log10_rate_constant_cm3_per_molecule_and_s": {"ωB97M-V": [-13.1, -12.6, -12.3, -12.0], "PW6B95-D3(BJ)": [-11.7, -11.5, -11.3, -11.2], "PBE0-D3(BJ)": [-11.3, -11.1, -11.0, -10.9], "r²SCAN-D4": [-9.2, -9.4, -9.6, -9.6], "range": [3.9, 3.2, 2.7, 2.4]}, "ωB97M-V_log10_chance_per_collision": [-4.5, -4.0, -3.7, -3.5], "ωB97M-V_limited_at_300_°C_by": "a saddle", "ωB97M-V_tunnelling_factor_at_the_highest_saddle": [3.0, 2.0, 1.6, 1.4]}, "run_times": ["search over shapes, conformers and spins, with the learned potential OrbMol-v2, 2 runs (30 to 31 atoms): 203 to 260 s each on 16 vCPUs (AMD EPYC).", "ωB97X-D3(BJ) relaxations and vibrations, and single points in four functionals, in PySCF, 2 runs (30 to 31 atoms): 3,914 to 6,244 s each on 16 vCPUs (AMD EPYC, Intel Xeon).", "ωB97X-D3(BJ) relaxations and vibrations, and single points in four functionals, in PySCF, 2 runs (1 to 2 atoms): 3 to 8 s each on 4 vCPUs (AMD EPYC).", "search over shapes, conformers and spins, with the learned potential OrbMol-v2 (2 atoms): 12 s on 4 vCPUs (Intel Xeon).", "search for a reaction's path, with the learned potential OrbMol-v2, 2 runs (32 atoms): 915 to 1,559 s each on 16 vCPUs (AMD EPYC, Intel Xeon).", "ωB97X-D3(BJ) saddle search and vibrations, and single points in four functionals, in PySCF (32 atoms): 5,098 s on 16 vCPUs (Intel Xeon).", "ωB97X-D3(BJ) relaxation of a complex, its vibrations, and single points in four functionals, in PySCF (32 atoms): 7,195 s on 16 vCPUs (AMD EPYC)."]}